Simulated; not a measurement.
{"series": "Local modes of N_P–O_P(-1) across hosts", "what_changes": "the host", "about": "These values are gathered from the members' own records, and the series may have further members that aren't given here. A pair of members is compared in the methods that have both. The methods disagree on it if two put it in opposite orders, each by more than any stated margin, and it's otherwise too close to tell if one is within that margin. Signs are counted likewise. A percentage is null where the mean size is within the margin. Agreement between methods doesn't show that they're right.", "quantities": [{"quantity": "the harmonic wavenumber of the highest local vibrational mode of the defect's light atoms and their neighbours, in cm⁻¹", "methods_and_checks": ["Plane-wave PAW DFT in VASP, by finite displacements, in cells of 64 to 224 sites. Each method relaxes the defect itself, on one fixed lattice. A mode counts as local only outside the host's phonon bands, so a defect with none may still vibrate faster than one whose mode lies in a gap between them. Another method's value is for the mode that is highest in r²SCAN, though it may not be that method's own highest. It's r²SCAN's value times their ratio, which may be from a smaller cell or fewer k-points. A small v is a vacancy. For modes of heavier atoms, r²SCAN passed a check against 45 measured lines in semiconductors, with none in an oxide. It found no mode for one. Its harmonic values of the rest were 2.0% off on average and 9% at worst, and its changes between defects in one host were 8% off, with the right sign in 269 of the 270 that were over 3%. HSE06 was about 2% off, and PBEsol and RPBE 3 to 4% too low."], "members": [{"member": "zinc-blende GaP", "note": "In r²SCAN it lies 33% above the host's phonon bands. The light atom with the largest share is N (87%), which is nearest to Ga at 2.01 Å and Ga at 2.05 Å.", "r²SCAN": 529.0, "HSE06": 538.0}, {"member": "zinc-blende InP", "note": "In r²SCAN it lies 41% above the host's phonon bands. The light atom with the largest share is N (94%), which is nearest to In at 2.20 Å and In at 2.22 Å.", "r²SCAN": 482.0, "HSE06": 496.0, "RPBE": 456.0}], "agreement": {"margin": 10.0, "all methods": {"on_each_member's_sign": {"agree": 2, "disagree": 0}, "on_each_pair's_order": {"agree": 1, "disagree": 0}}, "HSE06 against r²SCAN": {"on_each_member's_sign": {"agree": 2, "disagree": 0}, "on_each_pair's_order": {"agree": 1, "disagree": 0}, "mean_difference": 11.5, "mean_absolute_difference_as_percent_of_the_mean_size": 2.3, "mean_absolute_difference_in_changes_between_members_as_percent_of_their_mean_size": 10.6}}}]}